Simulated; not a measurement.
{"property": "nucleation of a metal on a surface: a small cluster, flat against heaped", "metal": "Mo", "atoms": 6, "substrate": "monolayer WS₂", "series": ["Mo clusters on monolayer WS₂, by the number of atoms", "Clusters of 6 atoms on monolayer WS₂, by the metal", "Clusters of 6 Mo atoms, by the substrate"], "slab": "It's one free-standing layer. Its cell has 48 atoms.", "method": "Plane-wave PAW DFT, with a dipole correction, a 2×2 k-mesh and 0.03 eV of Gaussian smearing, from which the energies are extrapolated to none. r²SCAN+rVV10 (cutoff 450 eV) chose the structures. PBEsol (420 eV) and rev-vdW-DF2 (420 eV) relaxed those again wherever they give a value, with no wider search. Each of these has its own lattice constant. HSE06+D3(BJ) (420 eV) gives single points on r²SCAN+rVV10's structures. In the DFT code each final energy had a search for lower electronic states with collinear spins, which doesn't try every magnetic order. There is no spin–orbit, zero-point or thermal term, and no vibrations were calculated. The free atom is in each method's lowest state, which needn't be the real atom's.", "search": "The learned potentials PET-MAD-S v1.6.0 and PET-OMat-S v1.0.0 (with D3) and a third one relaxed 490 random, grown and altered starts, and any that split or came within 4.3 Å of its periodic image was dropped. r²SCAN+rVV10 at 450 eV on a 1×1 k-mesh shifted off Γ began to relax 24 of their low structures, and went on with 4, of which 2 had the full settings. A potential also chose some of the relaxations' steps, but every structure here ends on DFT's own forces (at most 0.06 eV/Å, or 0.08 in the other relaxed methods). In rev-vdW-DF2 the lone adatom is a lower one, at another site or spin than the one that is printed, from a separate search for its diffusion in the same cell. The clusters had no such search, so that is left out of the agreement on the binding's sign.", "definitions": "A cluster is heaped if an atom sits on top of others, or stands over 1.2 Å above one and clearly further from the slab, so an upright one counts. Any other is called flat, and can be tilted, puckered or even three-dimensional. Either may be a saddle. One under which a bond of the slab has parted counts apart, as reacted. Reactions, alloying and defects weren't searched for. But for their difference, the energies are of the lower of flat and heaped, and a positive binding is a gain.", "known_errors": "This method missed our own marks against measurements. In r²SCAN+rVV10, dimers' binding on metals had a median error of 47% (0.09 eV; always guessing the measured median gives 34%), too strong in 6 of 14, with the right sign in 10 of 11 changes over 0.1 eV. Lone atoms' binding, nearly all on metals, had a median error of 26% (0.53 eV; always guessing the measured median gives 15%), too strong in 21 of 26, with the right sign in 48 of 62 changes over 0.1 eV. Whether the flat cluster of six is the lower gave the observed wetting in 50 of 59 pairs, and wrongly said 'wets' in 9 and 'does not wet' in 0, while guessing that metals alone are wetted gets 50. No nitride, silica or passivated face was among these. A search of twice the effort from another seed, on 25 random pairs of this sort, ended over 0.1 eV lower for 8 of 129 structures and as much higher for 1 (by at most 1.2 eV, or 11% of that one's binding against free atoms). It found 6 forms that the first hadn't, and missed 3. With a denser mesh (and a metal one layer thicker) or a wider sheet, the binding per atom of 12 clusters of four against free atoms moved by at most 0.09 eV (2%). Heaped less flat moved by at most 0.11 eV (10% of its mean size), but for one case whose new search missed the lowest heap, by 2.0 eV.", "doubts": ["Some of these results are doubtful; see the notes after them."], "energies_eV": {"heaped less flat, for the whole cluster (positive if flat is lower)": {"r²SCAN+rVV10": -2.44, "PBEsol": -2.9, "rev-vdW-DF2": -2.36, "HSE06+D3(BJ)": -1.73}, "binding per atom, against lone adatoms": {"r²SCAN+rVV10": 2.49, "HSE06+D3(BJ)": 2.18}, "binding of the last atom, against a lone adatom": {"r²SCAN+rVV10": 3.91}, "energy per atom over the bulk metal": {"r²SCAN+rVV10": 2.69, "PBEsol": 2.58, "rev-vdW-DF2": 2.53}, "binding per atom, against free atoms": {"r²SCAN+rVV10": 3.3, "PBEsol": 4.54, "rev-vdW-DF2": 4.23, "HSE06+D3(BJ)": 3.23}, "binding against two clusters, of 4 and 2 atoms": {"r²SCAN+rVV10": 4.9, "PBEsol": 5.37, "rev-vdW-DF2": 4.94, "HSE06+D3(BJ)": 4.32}, "binding against two clusters, of 3 and 3 atoms": {"r²SCAN+rVV10": 5.95, "PBEsol": 6.24, "rev-vdW-DF2": 5.83}}, "agreement_on_the_sign": {"heaped less flat, for the whole cluster (positive if flat is lower)": "all 4 methods agree", "binding per atom, against lone adatoms": "all 3 methods agree"}, "structures_in_r²SCAN+rVV10": {"surface_cell_ang": [[12.68, 0.0], [6.34, 10.98]], "flat": {"shape": "planar", "raised_atoms": 0, "distances_between_neighbours_ang": [2.13, 2.13, 2.39, 2.39, 2.42, 2.52, 2.54, 2.74, 2.74], "each_atom's_nearest_in_the_slab_ang": ["S 2.41", "S 2.45", "S 2.53", "S 2.39", "S 2.45", "S 2.56"], "heights_over_the_clean_slab's_highest_atom_but_H_ang": [2.34, 2.4, 2.41, 2.31, 2.39, 2.41], "largest_move_of_a_slab_atom_but_H_ang": 0.09, "bader_charge_e": 1.39, "atoms'_Hirshfeld_moments_muB": [0.8, 0.8, -0.4, 0.1, 0.7, -0.4], "moment_of_the_cell_muB": 2.0, "highest_filled_and_lowest_empty_level_on_the_mesh_from_the_vacuum_eV": [-4.21, -3.92], "binding_within_the_cluster_lifted_off_and_frozen_eV": 13.08, "binding_of_that_frozen_cluster_to_the_slab_eV": 4.26, "distance_to_its_periodic_image_ang": 7.6, "atoms_from_its_middle_ang": ["Mo -0.87 -1.52 -0.04", "Mo 1.65 -1.83 0.03", "Mo 2.67 0.03 0.03", "Mo 0.31 0.56 -0.07", "Mo -2.43 0.47 0.01", "Mo -1.33 2.29 0.03"], "nearest_slab_atoms_ang": ["S 0.30 0.55 -2.45", "S -1.27 -2.19 -2.32", "S -2.90 0.53 -2.38", "S 1.89 -2.24 -2.38", "S 3.42 0.48 -2.35", "S -1.29 3.23 -2.35"]}, "heaped": {"shape": "three-dimensional", "raised_atoms": 3, "distances_between_neighbours_ang": [2.36, 2.36, 2.43, 2.44, 2.45, 2.52, 2.53, 2.58, 2.58, 2.63, 2.63, 2.79], "each_atom's_nearest_in_the_slab_ang": ["S 2.31, S 2.49, S 2.53", "S 2.31, S 2.49, S 2.53", "S 4.07", "S 4.02", "S 2.32", "S 4.02"], "heights_over_the_clean_slab's_highest_atom_but_H_ang": [1.57, 1.57, 3.63, 3.71, 1.75, 3.71], "largest_move_of_a_slab_atom_but_H_ang": 0.1, "bader_charge_e": 1.53, "atoms'_Hirshfeld_moments_muB": [0.0, 0.0, 0.0, 0.0, 0.0, 0.0], "moment_of_the_cell_muB": 0.0, "highest_filled_and_lowest_empty_level_on_the_mesh_from_the_vacuum_eV": [-3.76, -3.31], "binding_within_the_cluster_lifted_off_and_frozen_eV": 14.1, "binding_of_that_frozen_cluster_to_the_slab_eV": 5.67, "distance_to_its_periodic_image_ang": 9.9, "atoms_from_its_middle_ang": ["Mo -0.18 1.51 -1.08", "Mo 1.22 -0.91 -1.09", "Mo 1.27 0.73 0.97", "Mo -1.09 0.78 1.06", "Mo -1.35 -0.78 -0.91", "Mo 0.14 -1.34 1.05"], "nearest_slab_atoms_ang": ["S -0.15 -0.08 -2.76", "S 1.45 -2.85 -2.62", "S -1.75 2.68 -2.62", "S 3.05 -0.08 -2.63", "S 1.45 2.68 -2.63", "S -3.32 -0.08 -2.63", "S -1.73 -2.83 -2.63", "W 1.47 -1.01 -4.26", "W -0.14 1.78 -4.26", "W -1.75 -1.01 -4.27"]}}, "states_in_HSE06+D3(BJ)": {"flat": {"moment_of_the_cell_muB": 2.0, "highest_filled_and_lowest_empty_level_on_the_mesh_from_the_vacuum_eV": [-4.22, -3.66]}, "heaped": {"moment_of_the_cell_muB": 0.0, "highest_filled_and_lowest_empty_level_on_the_mesh_from_the_vacuum_eV": [-3.84, -3.07]}, "clean slab": {"band_edges_from_the_vacuum_on_a_3x3_mesh_through_Gamma_eV": [-6.12, -3.79]}, "D3's_part_of_heaped_less_flat_which_can_jump_with_coordination_eV": 0.85}, "lone_adatom": {"binding_against_the_free_atom_eV": {"r²SCAN+rVV10": 0.81, "HSE06+D3(BJ)": 1.05}, "in_r²SCAN+rVV10": {"each_atom's_nearest_in_the_slab_ang": ["S 2.65, S 2.65, S 2.65"], "heights_over_the_clean_slab's_highest_atom_but_H_ang": [1.92], "largest_move_of_a_slab_atom_but_H_ang": 0.04, "bader_charge_e": 0.49, "atoms'_Hirshfeld_moments_muB": [4.8], "moment_of_the_cell_muB": 6.0, "highest_filled_and_lowest_empty_level_on_the_mesh_from_the_vacuum_eV": [-4.34, -3.68]}}, "free_atom's_unpaired_electrons": {"r²SCAN+rVV10": 6.0, "PBEsol": 6.0, "rev-vdW-DF2": 6.0, "HSE06+D3(BJ)": 6.0}, "bulk_metal_cohesive_energy_eV": {"r²SCAN+rVV10": 5.99, "PBEsol": 7.12, "rev-vdW-DF2": 6.76}, "clean_slab_in_r²SCAN+rVV10": {"band_edges_from_the_vacuum_on_a_3x3_mesh_through_Gamma_eV": [-5.95, -3.98]}, "other_runs": "Those of the lone adatom, the clean slab and the other references are in this pair's record of two atoms, and each smaller cluster's in its own.", "notes_on_the_results": {"doubts": ["With 5 Mo a reacted structure lies lower in r²SCAN+rVV10, so the intact ones that the energies use are only metastable.", "The program questioned the state or energy of the flat cluster in r²SCAN+rVV10 (unconfirmed_state) and the flat cluster in HSE06+D3(BJ) (unconfirmed_state)."]}, "run_times": ["relaxations with a learned potential, and not DFT, 5 runs (54 atoms): 1 to 36 s each on one shared H100.", "search for a cluster's structures on the learned potential PET-MAD-S v1.6.0 (54 atoms): 349 s on 8 vCPUs (Intel Xeon).", "search for a cluster's structures on the learned potential PET-OMat-S v1.0.0 (54 atoms): 258 s on 8 vCPUs (Intel Xeon).", "r²SCAN+rVV10 points of a first look at a cluster, in the DFT code, 14 runs (54 atoms): 166 to 1,281 s each on 8 vCPUs (AMD EPYC, Intel Xeon).", "r²SCAN+rVV10 points of a first look at a cluster (first steps chosen on PET-MAD-S v1.6.0, corrected to them), in the DFT code, 7 runs (54 atoms): 156 to 1,183 s each on 8 vCPUs (AMD EPYC, Intel Xeon).", "r²SCAN+rVV10 points of a first look at a cluster (first steps chosen on PET-OMat-S v1.0.0, corrected to them), in the DFT code, 3 runs (54 atoms): 270 to 423 s each on 8 vCPUs (Intel Xeon).", "r²SCAN+rVV10 points that relax a cluster, in the DFT code, 2 runs (54 atoms): 185 to 203 s each on 8 vCPUs (AMD EPYC).", "r²SCAN+rVV10 points that relax a cluster (first steps chosen on PET-MAD-S v1.6.0, corrected to them), in the DFT code, 2 runs (54 atoms): 139 to 477 s each on 8 vCPUs (AMD EPYC).", "r²SCAN+rVV10 points that relax a cluster, with the search for lower states, in the DFT code (54 atoms): 785 s on 16 vCPUs (Intel Xeon).", "r²SCAN+rVV10 points that relax a cluster, with the search for lower states (first steps chosen on PET-MAD-S v1.6.0, corrected to them), in the DFT code (54 atoms): 689 s on 16 vCPUs (AMD EPYC 9755).", "PBEsol points that relax a cluster, with the search for lower states, in the DFT code (54 atoms): 376 s on 16 vCPUs (AMD EPYC 9755).", "rev-vdW-DF2 points that relax a cluster, with the search for lower states, in the DFT code (54 atoms): 365 s on 16 vCPUs (AMD EPYC 9755).", "HSE06+D3(BJ) single point of a cluster on its slab, with the search for lower states, in the DFT code, 2 runs (54 atoms): 3,398 to 4,457 s each on 32 vCPUs (AMD EPYC 9755, Intel Xeon).", "r²SCAN+rVV10 single points of a cluster lifted off its slab, with the search for lower states, in the DFT code, 2 runs (6 atoms): 446 to 562 s each on 8 vCPUs (AMD EPYC, Intel Xeon).", "PBEsol points that relax a cluster, with the search for lower states (first steps chosen on PET-MAD-S v1.6.0, corrected to them), in the DFT code (54 atoms): 115 s on 16 vCPUs (AMD EPYC).", "rev-vdW-DF2 points that relax a cluster, with the search for lower states (first steps chosen on PET-MAD-S v1.6.0, corrected to them), in the DFT code (54 atoms): 461 s on 16 vCPUs (Intel Xeon)."]}